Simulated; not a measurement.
{"reaction": "MoOCl3 + H2O → Mo(OH)2Cl3", "what": "Addition in the gas: the H–OH bond of H2O adds across Mo=O, with OH going to Mo.", "about": "One reaction of two uncharged molecules in the gas. The first is a precursor for atomic layer or chemical vapour deposition, a fragment of one or the product of its earlier exchanges, and the other a co-reactant, etchant, by-product or radical that it may meet. Such reactions run where doses overlap, and are only analogues of those on a surface. The reaction was listed by rule, so the same pair may react faster in another way, and its molecules may never have been made. Each is taken as a monomer, though some, such as BH3 and many of Al's, dimerise. Formulas show which atoms are joined, and no multiple bonds.", "method": {"program": "PySCF 2.15.1, in Gaussian basis sets with density fitting. Elements beyond Kr have scalar-relativistic core potentials, and lighter ones no relativity.", "search": "The learned potential OrbMol-v2 searched each molecule's shapes, conformers and spins. It sought the path from random guesses with the bonds half made, and by drawing the free molecules together, and followed each saddle down on both sides. Isomers of one complex are taken to interconvert freely.", "structures": "The lowest few forms of each molecule and the lowest path's saddles were relaxed in ωB97X-D3(BJ), in def2-TZVP with def2-SVP on C and H. So were that path's intermediates, and the reactants' complex and the deepest one where the potential binds them by over 34 kJ/mol, in one whole spin. That functional also gave the harmonic vibrations (by finite differences), the dipoles, the Mayer bond orders and the Hirshfeld charges, whose free atoms are spherical, spin-restricted Hartree–Fock ones.", "energies": "Single points on those structures in def2-TZVPD, with no counterpoise correction. ωB97M-V is the main method, and each molecule has the spin that is lowest in it. Open shells are unrestricted, and so is a singlet saddle, pair's complex or molecule with a partly filled d shell, where ωB97X-D3(BJ) finds that lower. Those states were tested for stability only in that functional, from which the others start. The d⁰ molecules of Cr, Ru and Os were tested too, unless a doubt says otherwise, but are taken as open shells only where all four functionals prefer that by 8 kJ/mol or more, since exact exchange favours it. Other singlet molecules are restricted and untested. r²SCAN has no exact exchange, and usually puts barriers too low. Spin–orbit coupling is left out, but for the levels of free O, OH and halogen atoms, which are from separate first-order PBE0 runs in our DFT code.", "CCSD(T)": "On restricted Hartree–Fock orbitals with a frozen core, in def2-TZVPP, plus MP2's change on going to def2-QZVPP. It isn't extrapolated to a complete basis. Transition metals' outer s and p shells, and the d shells of Ga to Br and In to I, are correlated in these valence bases with no counterpoise correction, which overbinds their saddles and complexes (by up to 26 kJ/mol, or 39%, in a few tests in MP2).", "thermal_terms": "Ideal gases at 1 bar, of rigid rotors with unscaled harmonic vibrations, each in one conformer. The entropy of modes under about 100 cm⁻¹ is damped by Grimme's formula. All the methods share these terms.", "rates": "Transition-state theory from the free reactants over each saddle, with Eckart's tunnelling. That is in series with their meeting, as hard spheres 5 Å across, and with the products' parting, by detailed balance with such a meeting (or for a single product, with its falling apart at kT/h). They're forward rates, in the limit of high pressure, with any complex in a steady state. An error of 10 kJ/mol changes one eightfold at 300 °C. The shared entropies' error can be tenfold too, and isn't in the spread."}, "known_errors": ["Against measurements on small molecules, ωB97M-V missed three of our five marks. Its reaction enthalpies are off by 7 kJ/mol on average (8%) in 27 cases with no transition metal, which passed, and by 20 (24%) in 14 with one, which missed. Its 16 rates of abstraction are off threefold on average, which passed. Its 12 other rates are off twentyfold, and their changes between like cases by 106%, which missed. The worst are its only two of transition metals: Ti(NMe2)4 with NH3 is ten million times too slow, for no known reason, and Fe(CO)4 with H2, which changes spin, 20,000 times too fast. Its 20 activation energies are off by 7 kJ/mol (42%), which missed. In that order CCSD(T), which lacks that Ti case, is off by 6%, 16%, elevenfold, eightfold and 21%. Four more cases have no calculated rate. Nearly all the rates are of silanes and germanes, and none is of Mo, W, Ru, Rh or Ir, nor of an exchange between centres, a silylation, an addition to an oxo or a transfer of O.", "In 47 random cases with a rate, most of them small, a separate search from other random starts gave one over ten times higher in 1 (2%), by 300,000 times, and over ten times lower in 2.", "DFT refines only the potential's lowest saddle for a stage, unless that fails. "], "molecules": {"MoOCl3": {"spin": "doublet", "charges_e": ["Mo +0.76"], "dipole_D": 0.93, "symmetry_number": 1}, "H2O": {"spin": "singlet", "reacting_bonds": ["H–O 0.96 Å, order 1.00"], "dipole_D": 2.05, "symmetry_number": 2}, "Mo(OH)2Cl3": {"spin": "doublet", "reacting_bonds": ["Mo–O 1.83 Å, order 1.15", "H–O 0.97 Å, order 0.92"], "charges_e": ["Mo +0.81"], "dipole_D": 2.37, "symmetry_number": 1}}, "the_parted_bond_in_the_product": "H–O 3.75 Å, order 0.00", "reaction_enthalpy_at_298_K_kJ_mol": {"ωB97M-V": 2.0, "PW6B95-D3(BJ)": 2.0, "PBE0-D3(BJ)": -1.4, "r²SCAN-D4": -11.7, "CCSD(T)": 21.3, "range": "33.0 kJ/mol, of values near zero", "signs": "differ"}, "of_which_zero_point_kJ_mol": 7.5, "reaction_entropy_at_298_K_J_mol_K": -158.3, "ωB97M-V_reaction_free_energy_at_1_bar_kJ_mol": {"100 °C": 60.9, "200 °C": 76.3, "300 °C": 91.3, "400 °C": 106.1}, "paths": [{"whole_spin": "doublet", "tries": 192, "path": "The lowest found. A lower one may exist.", "stages": [{"saddle_between": "the reactants' complex and the product, by descents in DFT", "imaginary_mode_cm-1": "1528i", "enthalpy_over_the_free_reactants_at_298_K_kJ_mol": {"ωB97M-V": 77.8, "PW6B95-D3(BJ)": 75.0, "PBE0-D3(BJ)": 67.9, "r²SCAN-D4": 55.7, "CCSD(T)": 87.1, "range": "31.4 kJ/mol, 43% of their mean size", "signs": "agree"}, "of_which_zero_point_kJ_mol": -0.2, "entropy_at_298_K_J_mol_K": -161.8, "parting": ["H–O 1.35 Å, order 0.32"], "forming": ["Mo–O 2.08 Å, order 0.66", "H–O 1.14 Å, order 0.57"], "charge_on_the_first_reactants_atoms_e": 0.03, "spin_on_them": 0.96, "structure_Å": "Mo 0.00 0.00 0.00; Cl -0.92 1.33 1.57; Cl 1.57 -0.91 1.27; Cl -1.83 -1.27 -0.28; O 0.32 1.31 -1.14; O 0.79 -0.84 -1.74; H 0.25 -1.47 -2.22; H 0.65 0.50 -1.87"}], "lowest_complexes_found": [{"what": "the reactants' complex", "enthalpy_over_the_free_reactants_at_298_K_kJ_mol": {"ωB97M-V": -91.2, "PW6B95-D3(BJ)": -82.2, "PBE0-D3(BJ)": -84.7, "r²SCAN-D4": -85.5, "range": "9.0 kJ/mol, 10% of their mean size", "signs": "agree"}, "entropy_at_298_K_J_mol_K": -158.3, "parting": ["H–O 0.97 Å, order 0.94"], "forming": ["Mo–O 2.20 Å, order 0.36", "H–O 3.57 Å, order 0.00"], "charge_on_the_first_reactants_atoms_e": -0.21, "spin_on_them": 0.99}]}], "rates": {"°C": [100, 200, 300, 400], "log10_rate_constant_cm3_per_molecule_and_s": {"ωB97M-V": [-24.9, -22.7, -21.2, -20.1], "PW6B95-D3(BJ)": [-24.5, -22.4, -21.0, -19.9], "PBE0-D3(BJ)": [-23.5, -21.7, -20.3, -19.3], "r²SCAN-D4": [-21.9, -20.3, -19.2, -18.4], "CCSD(T)": [-26.2, -23.8, -22.1, -20.8], "range": [4.3, 3.5, 2.9, 2.4]}, "ωB97M-V_log10_chance_per_collision": [-15.7, -13.5, -12.0, -10.9], "ωB97M-V_limited_at_300_°C_by": "a saddle", "ωB97M-V_tunnelling_factor_at_the_highest_saddle": [6.4, 2.9, 2.0, 1.6]}, "doubts": ["A single product has to lose its energy in collisions, so at a reactor's low pressure the rate can be far lower, or the product may fall apart in another way."], "run_times": ["search over shapes, conformers and spins, with the learned potential OrbMol-v2, 3 runs (3 to 8 atoms): 13 to 33 s each on 4 vCPUs (AMD EPYC, Intel Xeon).", "ωB97X-D3(BJ) relaxations and vibrations, and single points in four functionals, in PySCF, 2 runs (5 to 8 atoms): 859 to 2,165 s each on 16 vCPUs (AMD EPYC).", "ωB97X-D3(BJ) relaxations and vibrations, and single points in four functionals, in PySCF (3 atoms): 18 s on 4 vCPUs (AMD EPYC).", "search for a reaction's path, with the learned potential OrbMol-v2, 2 runs (8 atoms): 131 to 260 s each on 16 vCPUs (AMD EPYC).", "ωB97X-D3(BJ) saddle search and vibrations, and single points in four functionals, in PySCF (8 atoms): 1,709 s on 8 vCPUs (Intel Xeon).", "ωB97X-D3(BJ) relaxation of a complex, its vibrations, and single points in four functionals, in PySCF (8 atoms): 1,045 s on 8 vCPUs (AMD EPYC).", "CCSD(T) in a triple-zeta basis, and MP2 in that and a quadruple-zeta one, in PySCF, 3 runs (5 to 8 atoms): 1,049 to 7,705 s each on 16 vCPUs (AMD EPYC).", "CCSD(T) in a triple-zeta basis, and MP2 in that and a quadruple-zeta one, in PySCF (3 atoms): 5 s on 4 vCPUs (AMD EPYC)."]}